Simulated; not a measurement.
{"property": "ideal tensile strength", "host": "NiGe", "host_structure": "MnP-type", "load": "tension along [1 0 0]", "series": ["Ideal strengths of MnP-type NiGe", "The ideal strength of MnP-type crystals in tension along [1 0 0]"], "definition": "The crystal is stretched along [1 0 0], which is z, with its atoms and the other five stresses relaxed. The x axis is along [0 1 0]. The ideal strength is the first peak of the true stress against the engineering strain, along a path that keeps the cell's periodicity and the symmetry that the load leaves. It is an upper bound for a crystal with no defects, and real ones usually fail far below it.", "method": "r²SCAN, PBEsol and RPBE each relaxed the crystal and followed its own path, in VASP 6.6.1 (a patched build), in a cell of 8 atoms with 864 k-points and Methfessel–Paxton smearing of 0.2 eV. All values are from plane waves to 600 eV and the PAW datasets Ni_sv_GW and Ge_d_GW. Stresses were corrected for the basis's Pulay stress. An optimiser of ours relaxed whatever the load's symmetry leaves free, until what was left should change the stress by about 1% or 0.02 GPa, though a point, even the peak, can be some 6% high where the crystal is about to give way. The highest point was then nudged, within that symmetry, and relaxed again more tightly. A fall of under 2% or 0.12 GPa isn't counted as a peak. The peak is the highest calculated point, so its strain can be off by half a step, and its stress can be about 2% low. The runs had no spin, and at the highest stress a start from parallel moments found no lower state. r²SCAN's path was tested near its highest stress, and further back if it was unstable there. The test took the phonons by finite displacements (Phonopy), at Γ alone, and long waves in every direction from the elastic constants under that stress. It misses instabilities at other wavevectors, and any that has healed by that strain. Wavevectors are in the conventional cell's reciprocal vectors. There is no spin–orbit coupling, zero-point motion or temperature.", "known_errors": "On the cases calculated so far, the main method missed its check against published measurements, most of them taken from abstracts or at second hand: the limit in tension should be at least the strength of the best whiskers, nanowires and sheets, and was 2.4 times that at the median of 31 axes. But it was over 10% below in 5, mostly fcc metals along [1 1 0], whose measurements are themselves doubtful. Over all, the order was right in 84% of the pairs whose measurements differ by over 30%. In a sample of cases, a finer k-mesh with less smearing moved most peaks by under 1%, but several metals' by up to 7%. Where a curve pauses, the mesh can also decide whether that pause counts as the first peak, and so change the value severalfold. Single points in a second code, our DFT code, on the same structures gave most peak stresses within 2%, and all over 1 GPa within 6%. A metal's first slope is less certain than its peak. ", "peak_stress_GPa": {"r2SCAN": 14.6, "PBEsol": 13.0, "RPBE": 10.8}, "agreement": "The methods span 3.8 GPa, or 30% of their mean size.", "strain_at_the_peak_percent": {"r2SCAN": 24.0, "PBEsol": 25.0, "RPBE": 25.0}, "how_the_path_ends": {"r2SCAN, PBEsol and RPBE": "The stress passes through a smooth peak."}, "earlier_instability": "In r²SCAN no tested phonon or long wave is clearly unstable at a strain of 22.5%, where the stress is 99% of its highest.", "peak_stress_over_modulus_under_this_load_r2SCAN": 0.105, "unstrained_crystal": {"space_group": "Pnma (62)", "conventional_cell_to_which_the_indices_refer": {"r2SCAN": {"a_ang": 5.311, "b_ang": 3.453, "c_ang": 5.795}, "PBEsol": {"a_ang": 5.313, "b_ang": 3.452, "c_ang": 5.728}, "RPBE": {"a_ang": 5.435, "b_ang": 3.527, "c_ang": 5.887}}, "modulus_under_this_load_from_the_elastic_constants_r2SCAN_GPa": 139, "the_same_from_a_parabola_through_the_path's_first_three_points_r2SCAN_GPa": 162, "structure_r2SCAN": {"cell_ang": [[0.0, 0.0, 5.311], [3.453, 0.0, 0.0], [0.0, 5.795, 0.0]], "atoms_ang": ["Ni 0.863 1.113 0.028", "Ni 2.590 4.010 2.627", "Ni 2.590 4.682 5.282", "Ni 0.863 1.785 2.684", "Ge 0.863 3.397 1.010", "Ge 2.590 0.500 1.646", "Ge 2.590 2.397 4.301", "Ge 0.863 5.295 3.665"]}}, "path_r2SCAN": {"columns": ["strain_percent", "stress_GPa", "energy_meV_per_atom", "volume_change_percent", "strain_along_x_percent", "strain_along_y_percent", "the_Ni–Ni_bond_that_stretches_most_ang"], "rows": ["0.0 | 0.01 | 0.0 | 0.0 | 0.0 | 0.0 | 2.739", "1.0 | 1.4 | 0.6 | 0.2 | -0.6 | -0.2 | 2.767", "2.5 | 2.6 | 3.2 | 0.5 | -1.8 | -0.1 | 2.808", "5.0 | 4.81 | 10.4 | 0.9 | -3.8 | -0.2 | 2.876", "7.5 | 6.71 | 21.8 | 1.2 | -5.8 | -0.1 | 2.943", "10.0 | 8.11 | 36.1 | 1.3 | -7.9 | 0.0 | 3.009", "12.5 | 9.54 | 52.9 | 1.5 | -9.9 | 0.1 | 3.075", "15.0 | 11.1 | 71.8 | 1.7 | -11.5 | 0.0 | 3.14", "17.5 | 12.6 | 93.4 | 1.9 | -13.0 | -0.3 | 3.204", "20.0 | 13.8 | 117.1 | 2.2 | -14.3 | -0.5 | 3.267", "22.5 | 14.5 | 141.7 | 2.4 | -15.7 | -0.9 | 3.329", "24.0 | 14.6 | 157.1 | 2.5 | -16.4 | -1.2 | 3.366", "25.0 | 14.6 | 166.7 | 2.6 | -16.7 | -1.4 | 3.389", "26.2 | 14.1 | 178.8 | 2.6 | -17.3 | -1.7 | 3.42", "27.5 | 12.7 | 190.0 | 2.3 | -17.7 | -2.5 | 3.446"]}, "tests_of_stability_r2SCAN": {"columns": ["strain_percent", "lowest_phonon", "stiffness_of_the_softest_long_wave_GPa"], "rows": ["22.5 | 2.35 THz at Γ | 6.7"]}, "path_PBEsol_strain_percent_and_stress_GPa": "0.0 -0.02; 1.0 1.28; 2.5 2.24; 5.0 4.13; 7.5 5.55; 10.0 6.33; 12.5 7.63; 15.0 9.22; 17.5 10.6; 20.0 11.9; 22.5 12.7; 25.0 13.0; 26.2 12.7; 27.5 12.2", "path_RPBE_strain_percent_and_stress_GPa": "0.0 0.0; 1.0 0.91; 2.5 1.57; 5.0 3.38; 7.5 4.79; 10.0 5.61; 12.5 6.65; 15.0 7.95; 17.5 9.18; 20.0 10.0; 22.5 10.7; 25.0 10.8; 26.2 10.6; 27.5 10.3", "at_the_highest_stress_r2SCAN": {"space_group": "Pnma (62)", "stresses_xx_yy_zz_yz_xz_xy_GPa_tension_positive": [-0.01, -0.01, 14.6, 0.0, 0.0, 0.0], "bonds_in_the_cell_with_their_lengths_unstrained_and_here_ang": ["4 Ni–Ni: 2.74 to 3.37", "4 Ni–Ge: 2.32 to 2.47", "8 Ni–Ge: 2.44 to 2.51", "4 Ni–Ge: 2.49 to 2.53", "8 Ni–Ge: 2.39 to 2.42", "4 Ni–Ni: 2.82 to 2.61"], "structure": {"cell_ang": [[0.0, 0.0, 6.587], [2.888, 0.0, 0.0], [0.0, 5.727, 0.0]], "atoms_ang": ["Ni 0.722 1.084 0.025", "Ni 2.166 3.947 3.269", "Ni 2.166 4.643 6.563", "Ni 0.722 1.780 3.318", "Ge 0.722 3.255 1.332", "Ge 2.166 0.392 1.961", "Ge 2.166 2.472 5.255", "Ge 0.722 5.335 4.626"]}}, "run_times": ["r²SCAN relaxation of the crystal, in VASP (8 atoms): 1,805 s on 32 vCPUs (AMD EPYC).", "r²SCAN relaxations along the path, in VASP, 5 runs (8 atoms): 673 to 1,611 s each on 32 vCPUs (AMD EPYC, Intel Xeon).", "r²SCAN single point at the peak, and a trial of moments, in VASP (8 atoms): 474 s on 32 vCPUs (AMD EPYC).", "r²SCAN phonons and stiffness of the unstrained crystal, in VASP (32 atoms): 21,262 s on 32 vCPUs (Intel Xeon).", "r²SCAN phonons and stiffness of the strained crystal, in VASP (8 atoms): 6,114 s on 32 vCPUs (AMD EPYC).", "PBEsol relaxation of the crystal, in VASP (8 atoms): 539 s on 32 vCPUs (AMD EPYC).", "PBEsol relaxations along the path, in VASP, 2 runs (8 atoms): 1,404 to 1,469 s each on 32 vCPUs (AMD EPYC).", "RPBE relaxation of the crystal, in VASP (8 atoms): 363 s on 32 vCPUs (AMD EPYC).", "RPBE relaxations along the path, in VASP, 3 runs (8 atoms): 358 to 1,341 s each on 32 vCPUs (AMD EPYC)."]}